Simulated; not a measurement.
{"formula": "LiSrSnN", "space_group": "I4mm", "property": "orbital make-up of the electronic states", "method": {"name": "r²SCAN, with Löwdin's projections of the states", "program": "our DFT code", "known_error": "In our tests on 61 crystals, our DFT code and VASP agreed within 0.05 eV on a centre and 1 point on a share nine times in ten, but another choice of orbitals often changes a share by 10 to 60% of itself, and typically moves a centre by 0.1 eV, or by 0.3 for an early metal's d and 0.7 for a metal's p."}, "notes": ["Our DFT code projects the states on free atoms' orbitals, made orthogonal by Löwdin's method, and our own script averages over energy, so counts and shares are approximate.", "A shell's centre is the mean energy of the middle 80% of its filled states, over all its element's atoms, and its marks are the means around their 10% and 90% points. Its count includes its share of the bonds, so a formally empty shell has one too.", "What a shell has below the lowest energy that is counted, as in the 2s bands of N, O and F, is left out, so its count can be short.", "Energies are from the Fermi level, and states are counted down to −12 eV, or −17 for Sn 5s. A shell may have gaps between its marks, so its centre is a mean and needn't be a level. Weight in a distant band can pull a mark far out, and the centre too.", "Densities of states are of both spins, and are converged to about 5%, except beside narrow peaks and in dips. Those at the Fermi level are averaged over about 0.1 eV, so beside a steep edge they take in its tail.", "The rest of the states lies in shells that aren't named, such as most elements' outer s, or in no orbital, as between the atoms. Most metals' empty p shells aren't projected on, so their neighbours' counts and shares take in part of that weight.", "The empty d shell of Sr is projected on for the shares, and not for the counts.", "The d shell of Sr is wide enough to take in part of the neighbours' states, so its weight at the Fermi level can be too high.", "These states are calculated without spin–orbit coupling, which would split Sn 5p."], "values": {"filled_shells": {"Sn 5s": {"electrons_per_atom": 1.5, "centre_eV": -7.03, "lower_mark_eV": -10.1, "upper_mark_eV": -3.7}, "Sn 5p": {"electrons_per_atom": 2.7, "centre_eV": -2.49, "lower_mark_eV": -4.5, "upper_mark_eV": -0.6}, "N 2p": {"electrons_per_atom": 4.6, "centre_eV": -2.55, "lower_mark_eV": -4.5, "upper_mark_eV": -1.3}}, "states_at_the_fermi_level_per_eV_per_atom": 0.21, "mean_states_per_eV_per_atom_in_ranges_from_the_fermi_level": {"−1.5 to 0 eV": 0.26, "−0.3 to 0 eV": 0.22, "0 to 0.3 eV": 0.21, "0 to 1.5 eV": 0.2}, "shares_at_the_fermi_level_percent": {"Sn 5p": 50, "N 2p": 21, "Sr 4d": 16, "Sn 5s": 5, "the rest": 7}, "states_at_the_fermi_level_per_eV_per_atom_of_its_element": {"Sr 4d": 0.13, "Sn 5s": 0.043, "Sn 5p": 0.41, "N 2p": 0.18}}, "structure": {"cell": {"a": 3.807, "c": 10.976}, "sites": [["Li", "2a", 0, 0, 0], ["Sr", "2a", 0, 0, 0.329], ["Sn", "2a", 0, 0, 0.6361], ["N", "2a", 0, 0, 0.8244]], "relaxed_in": "r²SCAN", "starting_structure": "a guess, made by putting other elements into another crystal's structure, and relaxing or resizing it with learned potentials"}, "ground_state": {"method": "r²SCAN", "program": "our DFT code", "energy_above_hull_meV_per_atom": 5, "magnetic_order": "none"}, "notes_on_the_results": {"notes": ["Within 1.5 eV of the Fermi level the density of states, per eV and atom and averaged over about 0.1 eV, is highest (0.41) at −1.45 eV. Within 1.5 eV of the Fermi level it is lowest (0.17) at +0.85 eV."]}, "run_times": {"this_property": ["Our DFT code, r²SCAN single point with density of states, 2 runs (4 atoms, 10×10×10 k-mesh, 18×18×18 k-mesh for the density of states): 39 to 49 s each on 4 vCPUs (Intel Xeon).", "Of these, the runs added for the analysis of the shells (methods run: r²SCAN) used 2.6 vCPU-minutes.", "Of these, the runs added for the analysis of the Fermi level (methods run: r²SCAN) used 3.3 vCPU-minutes.", "A calculation may also rest on runs that weren't added for it."]}}